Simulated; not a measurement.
{"formula": "K3CmBr6", "space_group": "P2_1/c", "property": "orbital make-up of the electronic states", "method": {"name": "r²SCAN+rVV10, with Löwdin's projections of the states", "program": "our DFT code", "known_error": "In our tests on 61 crystals, our DFT code and VASP agreed within 0.05 eV on a centre and 1 point on a share nine times in ten, but another choice of orbitals often changes a share by 10 to 60% of itself, and typically moves a centre by 0.1 eV, or by 0.3 for an early metal's d and 0.7 for a metal's p."}, "notes": ["Our DFT code projects the states on free atoms' orbitals, made orthogonal by Löwdin's method, and our own script averages over energy, so counts and shares are approximate.", "A shell's centre is the mean energy of the middle 80% of its filled states, over all its element's atoms, and its marks are the means around their 10% and 90% points. Its count includes its share of the bonds, so a formally empty shell has one too.", "Energies are from the valence-band top, and states are counted down to −12 eV, or −17 for K 3p, Cm 6d and Br 4p. A shell may have gaps between its marks, so its centre is a mean and needn't be a level. Weight in a distant band can pull a mark far out, and the centre too.", "In reality the 5f states of Cm are much changed by spin–orbit coupling and by correlation, which are left out, so their figures are only a rough guide.", "The shares of the highest filled and the lowest empty state are means over any states that are degenerate with them. Those within 0.3 eV can differ, since a flatter band nearby can outweigh that state.", "The rest of the states lies in shells that aren't named, such as most elements' outer s, or in no orbital, as between the atoms. Most metals' empty p shells aren't projected on, so their neighbours' counts and shares take in part of that weight.", "The d shell of Cm is wide enough to take in part of the neighbours' states, so its weight in the filled states can be too high.", "These states are calculated without spin–orbit coupling, which would split Br 4p.", "The remaining notes are on the crystal's structure and ground state.", "Nearly all the compounds of Cm from which the hull is built are copies of like elements' compounds, so a missing competing phase is likelier than usual.", "The gap of a halide in r²SCAN+rVV10 is typically 25 to 35% too narrow, by our tests.", "With spin–orbit coupling a gap in r²SCAN+rVV10 is usually too narrow, so it needn't be nearer the real one than the gap without.", "r²SCAN+rVV10 can choose the wrong magnetic order, or give one to a crystal that really has none."], "caution": "The crystal's structure or ground state is in some doubt; see the notes after the results.", "values": {"filled_shells": {"K 3p": {"electrons_per_atom": 6.0, "centre_eV": -11.92, "lower_mark_eV": -12.0, "upper_mark_eV": -11.8}, "Cm 6d": {"electrons_per_atom": 1.8, "centre_eV": null, "lower_mark_eV": null, "upper_mark_eV": -1.3}, "Cm 5f": {"electrons_per_atom": 7.1, "centre_eV": -1.68, "lower_mark_eV": -2.1, "upper_mark_eV": -0.6}, "Br 4p": {"electrons_per_atom": 5.6, "centre_eV": -1.16, "lower_mark_eV": -2.1, "upper_mark_eV": -0.4}}, "shares_within_0.3_eV_of_the_valence_band_top_percent": {"Br 4p": 82, "Cm 5f": 17, "the rest": 1}, "shares_within_0.3_eV_of_the_conduction_band_bottom_percent": {"Cm 5f": 96, "Br 4p": 2, "the rest": 2}, "shares_of_the_highest_filled_state_percent": {"Br 4p": 85, "Cm 5f": 15, "the rest": 1}, "shares_of_the_lowest_empty_state_percent": {"Cm 5f": 99, "the rest": 1}, "other_spins_edge_below_the_valence_band_top_eV": 0.36, "other_spins_edge_above_the_conduction_band_bottom_eV": 1.17, "top_and_bottom_have_opposite_spins": true}, "structure": {"cell": {"a": 7.57, "b": 8.396, "c": 13.164, "beta": 122.65}, "sites": [["K", "2a", 0, 0, 0], ["K", "4e", 0.205, 0.0943, 0.7447], ["Cm", "2d", 0.5, 0, 0.5], ["Br", "4e", 0.1308, 0.1712, 0.4403], ["Br", "4e", 0.2669, 0.7084, 0.4239], ["Br", "4e", 0.4071, 0.057, 0.2624]], "relaxed_in": "r²SCAN+rVV10", "starting_structure": "a guess, made by putting other elements into another crystal's structure, with its cell estimated from like compounds, by learned potentials and a fit to DFT's volumes"}, "ground_state": {"method": "r²SCAN+rVV10", "program": "our DFT code", "energy_above_hull_meV_per_atom": 31, "magnetic_order": "ferromagnetic", "kind_of_order_is_decided_in_this_method": false}, "notes_on_the_results": {"notes": ["Part of Cm 6d lies far down, among the s bands, which pull its lower mark down to −13.4 eV, and can pull its centre too, which comes out at −3.30 eV, so neither is given as a value.", "The highest energy at which K 3p holds most of the states is −11.72 eV, and the next band begins 9.05 eV above that.", "The remaining notes are on the crystal's structure and ground state.", "The magnetic order is undecided, since the lowest states are too close to rank with confidence. The spins lie 7.6 Å or more apart and hardly couple, so they would be paramagnetic at all but the lowest temperatures.", "The gap depends on the order: in r²SCAN+rVV10 and on the same k-points, another state, with opposed spins and no net moment, has a gap that is 0.12 eV wider."]}, "run_times": {"this_property": ["Our DFT code, r²SCAN+rVV10 single point with density of states (20 atoms, 36 k-points, 280-point k-mesh for the density of states, spin-polarised): 2.0 min on 16 vCPUs (AMD EPYC)."]}}